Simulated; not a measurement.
{"material": "P31c Si₃N₄(10-10) on P6₃/mmc WS₂(0001)", "family": "junctions of semiconductors and insulators", "design": {"substrate": "WS2", "film": "Si3N4 P31c", "fit": 1}, "method": "One abrupt interface between two stoichiometric slabs in vacuum, at 0 K, with the film strained to the substrate. Indices are on the axes of each space group's standard setting. Each crystal was relaxed beforehand in r²SCAN+rVV10 in VASP. The learned potential PET-MAD ranked its faces and endings, and with D3 chose the arrangement, and but for magnetic metals and some other magnets set the film's thinning and inner displacements and each slab's far face, which DFT holds as they are. r²SCAN+rVV10 in our DFT code (PAW, 480 eV, dipole correction) relaxed up to 6 Å on each side of the interface, and the same atoms of each slab alone, for up to three pairs of endings. The values are those of the pair with the highest work of separation less the cost of its two cuts, which is the potential's less what the bare slabs gain in DFT. Band edges are those of the unstrained bulk crystals in HSE06, plus any spin–orbit shift from r²SCAN in VASP, lined up by the atoms' potentials in each slab's middle, and followed to the interface along any field there.", "check_against_measurements": {"summary": "The valence offsets were compared with published measurements on 103 pairs, whatever face was measured, and the conduction offsets on 40, many of them derived from measured gaps. They were 0.91 and 0.93 eV off (root mean square). Half of the valence offsets were within 0.38 eV, but 19 missed by over 1 eV, and the worst by 3.9 eV. Sorted afterwards, those with a face that is said to be made neutral by a partly filled plane, or with a warning of a field, did no better than predicting no change, and those with a gap of over 6 eV were about 1.2 eV off. The work and the dipole are unchecked. About a fifth of the library was added after this comparison: most of its magnets, ordered alloys and semimetals, every crystal of over 24 atoms, and those with Pr, Nd or a noble gas.", "properties": {"valence offset": {"bar": "missed, with a mean error in a change of 0.92 eV, against a bar of 0.35 and 1.76 for predicting no change", "least_change_taken_as_resolved": "0.95 eV"}, "conduction offset": {"bar": "missed, with a mean error in a change of 0.70 eV, against a bar of 0.35 and 1.42 for predicting no change", "least_change_taken_as_resolved": "0.95 eV"}}}, "warnings": ["Only those faces of Si₃N₄ that have small cells were tried, so it may have one of lower energy.", "Nothing tests how far the two crystals would react in time, or whether this interface could be grown. Other faces, endings or oxygen contents can give very different values."], "caution": "Some of these results are doubtful; see the notes after them.", "substrate": {"formula": "WS2", "space_group": "P6_3/mmc", "lattice_lengths_A": [3.167, 3.167, 12.419], "face": "(0001)", "cells_in_the_ending": 1, "outer_planes_before_relaxing": "S, W at 1.6 Å", "on_the_relaxed_bare_face": "each element's outermost atom lies at a depth of 0.0 Å for S and 1.6 Å for W", "hse06_gap_eV": 1.5, "r2scan_rvv10_gap_without_spin_orbit_coupling_eV": 1.11, "spin_orbit_coupling_included": true, "bare_ionisation_energy_eV": 5.45, "bare_electron_affinity_eV": 3.95}, "film": {"formula": "Si3N4", "space_group": "P31c", "lattice_lengths_A": [7.744, 7.744, 5.614], "face": "(10-10)", "cells_in_the_ending": 1, "outer_planes_before_relaxing": "Si, SiN at 0.7 Å, N₄ at 1.2 Å, Si at 1.7 Å (the cut goes through a plane of Si₂, and leaves it partly filled, with Si)", "on_the_relaxed_bare_face": "each element's outermost atom lies at a depth of 0.0 Å for Si and 0.2 Å for N", "note": "The lattice lengths are the unstrained crystal's, and the bare levels the strained film's.", "hse06_gap_eV": 6.14, "r2scan_rvv10_gap_without_spin_orbit_coupling_eV": 5.31, "spin_orbit_coupling_included": false, "bare_ionisation_energy_eV": 6.64, "bare_electron_affinity_eV": 0.5}, "fit": "2 cells of Si₃N₄(10-10) on 10 of WS₂(0001), with [0001] along [1-100], in 86.9 Å² and 288 atoms; the film is strained by +2.2% and −2.3% in the plane and +0.0% along its normal", "values": {"valence_offset_eV": -0.16, "conduction_offset_eV": 4.48, "work_of_separation_J_per_m2": 0.63, "shortest_distance_across_A": 2.33, "interface_dipole_eV": 1.03, "alignment": "straddling (type I), with the lower conduction edge in WS₂ and the higher valence edge in WS₂"}, "standard_errors": {}, "definitions": {"valence_offset_eV": "The film's valence edge less the substrate's.", "conduction_offset_eV": "The film's conduction edge less the substrate's.", "work_of_separation_J_per_m2": "The energy to part the interface into two relaxed slabs, with the film still strained.", "shortest_distance_across_A": "The shortest distance between an atom of the substrate and one of the film.", "interface_dipole_eV": "How far joining raises the film's levels against the substrate's, from where a common vacuum level puts them."}, "search": ["the learned potential PET-MAD, with D3's dispersion, relaxed 32 placings of 2 pairs of endings, and has a work of separation of 0.93 J/m² for this one", "WS₂ ends, before relaxing and in one cell of its face, in S, W at 1.6 Å", "Si₃N₄ ends, before relaxing and in one cell of its face, in Si, SiN at 0.7 Å, N₄ at 1.2 Å, Si at 1.7 Å (the cut goes through a plane of Si₂, and leaves it partly filled, with Si)"], "other_endings": ["in the same DFT with Si₃N₄ ending in N₂, Si₂N at 0.5 Å, Si at 1.1 Å, Si at 1.7 Å (the cut goes through a plane of N₄, and leaves it partly filled, with N₂), which ranks 0.65 J/m² behind: valence offset −3.37 eV, conduction offset +1.27 eV, dipole −0.37 eV and work of separation 0.17 J/m², with a bare ionisation energy of 8.44 eV for Si₃N₄ and N–S nearest across (its joined cell's furthest atom, of N, moved 1.22 Å; less sure, for a rearranged joined cell and a rearranged bare slab)"], "bonding": "shortest distance across 2.33 Å (Si–S, the film's atom first); contacts within 1.17 times their covalent radii and 0.7 Å of both atoms' shortest: Si–S 2.3 per nm² at 2.33–2.34 Å", "structure": {"cell_A": [[0.0, 5.486, 0.0], [-15.837, 0.0, 0.0], [0.0, 0.0, 56.0]], "symbols": "S W S S W S S W S S W S S W S S W S S W S S W S S W S S W S S W S S W S S W S S W S S W S S W S S W S S W S S W S S W S S W S S W S S W S S W S S W S S W S S W S S W S S W S S W S S W S S W S S W S S W S S W S S W S S W S S W S S W S S W S Si Si N N N N N Si Si Si Si N N N N N N Si Si Si Si N N N N N Si Si Si Si N N N N N Si Si Si Si N N N N N N Si Si Si Si N N N N N Si Si Si Si N N N N N Si Si Si Si N N N N N N Si Si Si Si N N N N N Si Si Si Si N N N N N Si Si Si Si N N N N N N Si Si Si Si N N N N N Si Si Si Si N N N N N Si Si Si Si N N N N N N Si Si Si Si N N N N N Si Si Si Si N N N N N Si Si Si Si N N N N N N Si Si Si Si N N N N N Si Si", "substrate_atoms": 120, "positions_from_the_learned_potential_A": [[-11.08, 0.91, 6.52], [-12.67, 1.83, 8.08], [-11.09, 0.91, 9.65], [-12.67, 1.83, 12.7], [-11.09, 0.91, 14.26], [-12.67, 1.83, 15.82], [-11.09, 0.91, 18.91], [-12.67, 1.83, 20.47], [-11.09, 0.91, 22.03], [-14.28, 2.74, 25.01], [-12.65, 1.81, 26.52], [-14.17, 2.74, 28.12], [-12.67, 3.66, 6.52], [-14.25, 4.57, 8.08], [-12.67, 3.66, 9.65], [-14.25, 4.57, 12.7], [-12.67, 3.66, 14.26], [-14.25, 4.57, 15.82], [-12.67, 3.66, 18.91], [-14.25, 4.57, 20.47], [-12.67, 3.66, 22.03], [-0.03, 0.0, 25.1], [-14.2, 4.56, 26.57], [-15.71, 0.02, 28.18], [-7.92, 0.91, 6.52], [-9.5, 1.83, 8.08], [-7.92, 0.91, 9.65], [-9.5, 1.83, 12.7], [-7.92, 0.91, 14.26], [-9.5, 1.83, 15.82], [-7.92, 0.91, 18.91], [-9.5, 1.83, 20.47], [-7.92, 0.91, 22.03], [-11.08, 2.73, 24.94], [-9.5, 1.82, 26.51], [-11.06, 2.73, 28.08], [-9.5, 3.66, 6.52], [-11.09, 4.57, 8.08], [-9.5, 3.66, 9.65], [-11.09, 4.57, 12.7], [-9.5, 3.66, 14.26], [-11.09, 4.57, 15.82], [-9.5, 3.66, 18.91], [-11.09, 4.57, 20.47], [-9.5, 3.66, 22.03], [-12.68, 5.47, 24.96], [-11.08, 4.55, 26.51], [-12.61, 5.48, 28.11], [-4.75, 0.91, 6.52], [-6.34, 1.83, 8.08], [-4.75, 0.91, 9.65], [-6.33, 1.83, 12.7], [-4.75, 0.91, 14.26], [-6.33, 1.83, 15.82], [-4.75, 0.91, 18.91], [-6.33, 1.83, 20.47], [-4.75, 0.91, 22.03], [-7.88, 2.74, 24.99], [-6.35, 1.85, 26.62], [-7.98, 2.73, 28.13], [-6.33, 3.66, 6.52], [-7.92, 4.57, 8.08], [-6.33, 3.66, 9.65], [-7.92, 4.57, 12.7], [-6.33, 3.66, 14.26], [-7.92, 4.57, 15.82], [-6.33, 3.66, 18.91], [-7.92, 4.57, 20.47], [-6.33, 3.66, 22.03], [-9.48, 5.46, 24.96], [-7.95, 4.55, 26.56], [-9.55, 5.49, 28.08], [-1.58, 0.91, 6.52], [-3.17, 1.83, 8.08], [-1.58, 0.91, 9.65], [-3.17, 1.83, 12.7], [-1.58, 0.91, 14.26], [-3.17, 1.83, 15.82], [-1.58, 0.91, 18.91], [-3.17, 1.83, 20.47], [-1.58, 0.91, 22.03], [-4.71, 2.75, 25.11], [-3.16, 1.82, 26.7], [-4.78, 2.72, 28.22], [-3.17, 3.66, 6.52], [-4.75, 4.57, 8.08], [-3.17, 3.66, 9.65], [-4.75, 4.57, 12.7], [-3.17, 3.66, 14.26], [-4.75, 4.57, 15.82], [-3.17, 3.66, 18.91], [-4.75, 4.57, 20.47], [-3.17, 3.66, 22.03], [-6.29, 5.48, 25.08], [-4.74, 4.56, 26.7], [-6.44, 0.02, 28.17], [-14.25, 0.91, 6.52], [-0.0, 1.83, 8.08], [-14.25, 0.91, 9.65], [-0.0, 1.83, 12.7], [-14.25, 0.91, 14.26], [-0.0, 1.83, 15.82], [-14.25, 0.91, 18.91], [-0.0, 1.83, 20.47], [-14.25, 0.91, 22.03], [-1.6, 2.76, 25.12], [-15.82, 1.86, 26.64], [-1.55, 2.73, 28.26], [-15.84, 3.66, 6.52], [-1.58, 4.57, 8.08], [-15.84, 3.66, 9.65], [-1.58, 4.57, 12.7], [-0.0, 3.66, 14.26], [-1.58, 4.57, 15.82], [-0.0, 3.66, 18.91], [-1.58, 4.57, 20.47], [-0.0, 3.66, 22.03], [-3.15, 5.48, 25.15], [-1.58, 4.57, 26.71], [-3.17, 5.48, 28.28], [-7.04, 2.76, 49.48], [-5.4, 0.14, 48.81], [-6.72, 1.13, 49.31], [-6.13, 4.01, 48.98], [-3.9, 0.59, 49.16], [-0.74, 2.63, 48.99], [-1.36, 5.32, 48.63], [-0.29, 1.04, 48.36], [-1.23, 3.82, 47.84], [-6.21, 3.88, 47.17], [-2.95, 0.12, 47.89], [-2.81, 3.94, 47.18], [-5.46, 5.37, 47.0], [-15.74, 1.15, 46.68], [-15.76, 3.83, 46.67], [-5.32, 2.55, 46.66], [-2.71, 1.27, 46.54], [-3.62, 2.75, 46.24], [-6.18, 1.14, 46.14], [-1.25, 1.13, 45.62], [-0.22, 3.85, 44.99], [-1.17, 2.5, 44.58], [-1.13, 5.25, 44.59], [-3.85, 3.05, 44.51], [-6.09, 1.22, 44.43], [-6.63, 3.95, 44.12], [-5.44, 2.73, 43.86], [-2.48, 2.73, 43.5], [-6.44, 5.47, 43.28], [-1.48, 5.47, 42.92], [-2.67, 1.21, 42.66], [-2.13, 3.97, 42.35], [-15.73, 0.3, 42.27], [-5.07, 2.49, 42.18], [-5.14, 5.24, 42.15], [-4.15, 1.09, 41.75], [-5.2, 3.84, 41.14], [-2.2, 3.83, 40.62], [-7.6, 5.45, 40.58], [-6.76, 3.95, 40.35], [-1.34, 5.23, 40.07], [-3.84, 1.09, 40.04], [-3.84, 3.84, 40.04], [-1.34, 2.49, 40.01], [-6.76, 1.21, 39.72], [-7.6, 2.71, 39.49], [-2.2, 1.09, 39.45], [-5.2, 1.1, 38.94], [-4.15, 3.84, 38.33], [-5.14, 2.5, 37.93], [-5.07, 5.23, 37.9], [-7.81, 3.05, 37.8], [-2.13, 1.22, 37.72], [-2.67, 3.95, 37.41], [-1.48, 2.73, 37.16], [-6.44, 2.73, 36.79], [-2.48, 5.47, 36.58], [-5.44, 5.47, 36.22], [-6.63, 1.21, 35.96], [-6.06, 3.95, 35.66], [-3.84, 0.29, 35.55], [-1.13, 2.49, 35.49], [-1.16, 5.23, 35.52], [-0.21, 1.1, 35.08], [-1.23, 3.87, 34.48], [-6.17, 3.86, 33.94], [-3.63, 5.47, 33.83], [-2.69, 4.01, 33.56], [-5.31, 5.26, 33.43], [-7.83, 1.09, 33.39], [-7.81, 3.89, 33.4], [-5.45, 2.59, 33.1], [-2.81, 1.19, 32.92], [-2.93, 2.86, 32.23], [-6.2, 1.1, 32.87], [-1.23, 1.07, 32.26], [-0.29, 3.83, 31.76], [-1.34, 2.59, 31.51], [-0.82, 5.36, 31.12], [-3.88, 3.31, 30.95], [-6.07, 1.23, 31.12], [-6.67, 3.87, 30.82], [-5.39, 2.85, 31.3], [-6.94, 0.01, 30.4], [-14.96, 2.76, 49.48], [-13.31, 0.14, 48.81], [-14.64, 1.13, 49.31], [-14.05, 4.01, 48.98], [-11.82, 0.59, 49.16], [-8.66, 2.63, 48.99], [-9.28, 5.32, 48.63], [-8.21, 1.04, 48.36], [-9.15, 3.82, 47.84], [-14.13, 3.88, 47.17], [-10.87, 0.12, 47.89], [-10.73, 3.94, 47.18], [-13.38, 5.37, 47.0], [-7.82, 1.15, 46.68], [-7.84, 3.83, 46.67], [-13.24, 2.55, 46.66], [-10.63, 1.27, 46.54], [-11.54, 2.75, 46.24], [-14.1, 1.14, 46.14], [-9.17, 1.13, 45.62], [-8.14, 3.85, 44.99], [-9.09, 2.5, 44.58], [-9.05, 5.25, 44.59], [-11.77, 3.05, 44.51], [-14.0, 1.22, 44.43], [-14.55, 3.95, 44.12], [-13.36, 2.73, 43.86], [-10.4, 2.73, 43.5], [-14.36, 5.47, 43.28], [-9.39, 5.47, 42.92], [-10.59, 1.21, 42.66], [-10.05, 3.97, 42.35], [-7.81, 0.3, 42.27], [-12.99, 2.49, 42.18], [-13.06, 5.24, 42.15], [-12.07, 1.09, 41.75], [-13.12, 3.84, 41.14], [-10.12, 3.83, 40.62], [-15.52, 5.45, 40.58], [-14.67, 3.95, 40.35], [-9.26, 5.23, 40.07], [-11.76, 1.09, 40.04], [-11.76, 3.84, 40.04], [-9.26, 2.49, 40.01], [-14.68, 1.21, 39.72], [-15.52, 2.71, 39.49], [-10.12, 1.09, 39.45], [-13.12, 1.1, 38.94], [-12.07, 3.84, 38.33], [-13.06, 2.5, 37.93], [-12.99, 5.23, 37.9], [-15.73, 3.05, 37.8], [-10.05, 1.22, 37.72], [-10.59, 3.95, 37.41], [-9.4, 2.73, 37.16], [-14.36, 2.73, 36.79], [-10.4, 5.47, 36.58], [-13.35, 5.47, 36.22], [-14.55, 1.21, 35.96], [-13.96, 3.94, 35.65], [-11.76, 0.28, 35.52], [-9.05, 2.5, 35.48], [-9.09, 5.24, 35.49], [-8.14, 1.1, 35.06], [-9.17, 3.87, 34.44], [-14.07, 3.85, 33.92], [-11.53, 5.48, 33.78], [-10.63, 3.99, 33.5], [-13.23, 5.27, 33.39], [-15.76, 1.07, 33.42], [-15.72, 3.89, 33.44], [-13.39, 2.58, 33.04], [-10.7, 1.17, 32.83], [-10.87, 2.84, 32.15], [-14.15, 1.08, 32.83], [-9.09, 1.09, 32.17], [-8.16, 3.84, 31.7], [-9.26, 2.62, 31.43], [-8.57, 5.4, 31.03], [-11.86, 3.25, 30.88], [-14.15, 1.25, 31.06], [-14.67, 3.93, 30.81], [-13.4, 2.86, 31.24], [-15.09, 0.04, 30.39]], "relaxed_positions_A": [[-11.08, 0.91, 6.52], [-12.67, 1.83, 8.08], [-11.09, 0.91, 9.65], [-12.67, 1.83, 12.7], [-11.09, 0.91, 14.26], [-12.67, 1.83, 15.82], [-11.09, 0.91, 18.91], [-12.67, 1.83, 20.47], [-11.09, 0.91, 22.03], [-14.27, 2.74, 25.08], [-12.64, 1.82, 26.6], [-14.15, 2.74, 28.19], [-12.67, 3.66, 6.52], [-14.25, 4.57, 8.08], [-12.67, 3.66, 9.65], [-14.25, 4.57, 12.7], [-12.67, 3.66, 14.26], [-14.25, 4.57, 15.82], [-12.67, 3.66, 18.91], [-14.25, 4.57, 20.47], [-12.67, 3.66, 22.03], [-0.03, 0.01, 25.19], [-14.2, 4.57, 26.65], [-15.71, 0.04, 28.26], [-7.92, 0.91, 6.52], [-9.5, 1.83, 8.08], [-7.92, 0.91, 9.65], [-9.5, 1.83, 12.7], [-7.92, 0.91, 14.26], [-9.5, 1.83, 15.82], [-7.92, 0.91, 18.91], [-9.5, 1.83, 20.47], [-7.92, 0.91, 22.03], [-11.07, 2.73, 25.01], [-9.5, 1.82, 26.58], [-11.06, 2.73, 28.17], [-9.5, 3.66, 6.52], [-11.09, 4.57, 8.08], [-9.5, 3.66, 9.65], [-11.09, 4.57, 12.7], [-9.5, 3.66, 14.26], [-11.09, 4.57, 15.82], [-9.5, 3.66, 18.91], [-11.09, 4.57, 20.47], [-9.5, 3.66, 22.03], [-12.67, 5.47, 25.04], [-11.07, 4.55, 26.59], [-12.6, 5.49, 28.19], [-4.75, 0.91, 6.52], [-6.34, 1.83, 8.08], [-4.75, 0.91, 9.65], [-6.33, 1.83, 12.7], [-4.75, 0.91, 14.26], [-6.33, 1.83, 15.82], [-4.75, 0.91, 18.91], [-6.33, 1.83, 20.47], [-4.75, 0.91, 22.03], [-7.87, 2.74, 25.07], [-6.34, 1.86, 26.69], [-7.98, 2.73, 28.21], [-6.33, 3.66, 6.52], [-7.92, 4.57, 8.08], [-6.33, 3.66, 9.65], [-7.92, 4.57, 12.7], [-6.33, 3.66, 14.26], [-7.92, 4.57, 15.82], [-6.33, 3.66, 18.91], [-7.92, 4.57, 20.47], [-6.33, 3.66, 22.03], [-9.48, 5.47, 25.03], [-7.95, 4.55, 26.64], [-9.55, 5.49, 28.16], [-1.58, 0.91, 6.52], [-3.17, 1.83, 8.08], [-1.58, 0.91, 9.65], [-3.17, 1.83, 12.7], [-1.58, 0.91, 14.26], [-3.17, 1.83, 15.82], [-1.58, 0.91, 18.91], [-3.17, 1.83, 20.47], [-1.58, 0.91, 22.03], [-4.7, 2.76, 25.19], [-3.16, 1.83, 26.8], [-4.78, 2.73, 28.32], [-3.17, 3.66, 6.52], [-4.75, 4.57, 8.08], [-3.17, 3.66, 9.65], [-4.75, 4.57, 12.7], [-3.17, 3.66, 14.26], [-4.75, 4.57, 15.82], [-3.17, 3.66, 18.91], [-4.75, 4.57, 20.47], [-3.17, 3.66, 22.03], [-6.28, 5.48, 25.18], [-4.73, 4.56, 26.79], [-6.43, 0.03, 28.24], [-14.25, 0.91, 6.52], [-0.0, 1.83, 8.08], [-14.25, 0.91, 9.65], [0.0, 1.83, 12.7], [-14.25, 0.91, 14.26], [0.0, 1.83, 15.82], [-14.25, 0.91, 18.91], [0.0, 1.83, 20.47], [-14.25, 0.91, 22.03], [-1.6, 2.77, 25.21], [-15.81, 1.87, 26.72], [-1.55, 2.74, 28.36], [-15.84, 3.66, 6.52], [-1.58, 4.57, 8.08], [-15.84, 3.66, 9.65], [-1.58, 4.57, 12.7], [0.0, 3.66, 14.26], [-1.58, 4.57, 15.82], [0.0, 3.66, 18.91], [-1.58, 4.57, 20.47], [0.0, 3.66, 22.03], [-3.15, 5.49, 25.24], [-1.58, 4.57, 26.81], [-3.16, 5.49, 28.39], [-7.05, 2.76, 49.55], [-5.4, 0.14, 48.88], [-6.73, 1.13, 49.38], [-6.13, 4.01, 49.05], [-3.91, 0.59, 49.23], [-0.75, 2.63, 49.06], [-1.36, 5.32, 48.7], [-0.3, 1.04, 48.43], [-1.24, 3.82, 47.91], [-6.22, 3.88, 47.24], [-2.96, 0.12, 47.96], [-2.82, 3.94, 47.25], [-5.47, 5.37, 47.08], [-15.74, 1.15, 46.76], [-15.77, 3.83, 46.75], [-5.32, 2.55, 46.73], [-2.72, 1.27, 46.62], [-3.63, 2.75, 46.31], [-6.19, 1.14, 46.21], [-1.26, 1.13, 45.69], [-0.23, 3.85, 45.06], [-1.18, 2.5, 44.65], [-1.14, 5.25, 44.67], [-3.86, 3.05, 44.58], [-6.09, 1.22, 44.5], [-6.64, 3.95, 44.19], [-5.44, 2.73, 43.93], [-2.49, 2.73, 43.57], [-6.45, 5.47, 43.35], [-1.48, 5.47, 42.99], [-2.68, 1.21, 42.73], [-2.14, 3.97, 42.42], [-15.74, 0.3, 42.34], [-5.08, 2.49, 42.25], [-5.15, 5.24, 42.22], [-4.16, 1.09, 41.82], [-5.21, 3.84, 41.21], [-2.21, 3.83, 40.69], [-7.61, 5.45, 40.65], [-6.76, 3.95, 40.42], [-1.35, 5.23, 40.14], [-3.85, 1.09, 40.11], [-3.85, 3.84, 40.11], [-1.35, 2.49, 40.08], [-6.77, 1.21, 39.79], [-7.61, 2.71, 39.56], [-2.21, 1.09, 39.52], [-5.21, 1.1, 39.01], [-4.16, 3.84, 38.4], [-5.15, 2.5, 38.0], [-5.08, 5.24, 37.97], [-7.82, 3.05, 37.88], [-2.13, 1.22, 37.8], [-2.68, 3.95, 37.48], [-1.49, 2.73, 37.23], [-6.45, 2.73, 36.86], [-2.49, 5.47, 36.65], [-5.44, 5.47, 36.29], [-6.64, 1.21, 36.03], [-6.07, 3.95, 35.72], [-3.85, 0.27, 35.6], [-1.14, 2.49, 35.55], [-1.17, 5.23, 35.57], [-0.22, 1.1, 35.16], [-1.24, 3.87, 34.54], [-6.17, 3.87, 34.0], [-3.63, 5.47, 33.89], [-2.69, 4.02, 33.58], [-5.31, 5.26, 33.48], [-7.84, 1.09, 33.45], [-7.81, 3.89, 33.46], [-5.45, 2.6, 33.15], [-2.82, 1.2, 32.97], [-2.93, 2.85, 32.28], [-6.21, 1.1, 32.95], [-1.24, 1.06, 32.32], [-0.29, 3.8, 31.82], [-1.34, 2.56, 31.54], [-0.82, 5.34, 31.18], [-3.88, 3.3, 30.98], [-6.07, 1.23, 31.17], [-6.67, 3.86, 30.86], [-5.39, 2.85, 31.37], [-6.95, 0.0, 30.52], [-14.97, 2.76, 49.55], [-13.32, 0.14, 48.88], [-14.64, 1.13, 49.38], [-14.05, 4.01, 49.05], [-11.82, 0.59, 49.23], [-8.67, 2.63, 49.06], [-9.28, 5.32, 48.7], [-8.22, 1.04, 48.43], [-9.16, 3.82, 47.91], [-14.14, 3.88, 47.24], [-10.88, 0.12, 47.96], [-10.74, 3.94, 47.25], [-13.39, 5.37, 47.08], [-7.82, 1.15, 46.76], [-7.85, 3.83, 46.75], [-13.24, 2.55, 46.73], [-10.63, 1.27, 46.62], [-11.55, 2.75, 46.31], [-14.11, 1.14, 46.21], [-9.17, 1.13, 45.69], [-8.14, 3.85, 45.06], [-9.1, 2.5, 44.65], [-9.06, 5.25, 44.67], [-11.78, 3.05, 44.58], [-14.01, 1.22, 44.5], [-14.56, 3.95, 44.19], [-13.36, 2.73, 43.93], [-10.41, 2.73, 43.57], [-14.37, 5.47, 43.35], [-9.4, 5.47, 42.99], [-10.6, 1.21, 42.73], [-10.05, 3.97, 42.42], [-7.82, 0.3, 42.34], [-13.0, 2.49, 42.25], [-13.07, 5.24, 42.22], [-12.07, 1.09, 41.82], [-13.13, 3.84, 41.21], [-10.13, 3.83, 40.69], [-15.53, 5.45, 40.65], [-14.68, 3.95, 40.42], [-9.27, 5.23, 40.14], [-11.77, 1.09, 40.11], [-11.77, 3.84, 40.11], [-9.27, 2.49, 40.08], [-14.68, 1.21, 39.79], [-15.53, 2.71, 39.56], [-10.13, 1.09, 39.52], [-13.13, 1.1, 39.01], [-12.08, 3.84, 38.4], [-13.07, 2.5, 38.0], [-12.99, 5.24, 37.97], [-15.74, 3.05, 37.88], [-10.05, 1.22, 37.8], [-10.6, 3.95, 37.48], [-9.4, 2.73, 37.23], [-14.37, 2.73, 36.86], [-10.41, 5.47, 36.65], [-13.36, 5.47, 36.29], [-14.56, 1.21, 36.03], [-13.97, 3.94, 35.71], [-11.77, 0.27, 35.58], [-9.06, 2.5, 35.54], [-9.11, 5.24, 35.54], [-8.15, 1.1, 35.14], [-9.18, 3.86, 34.5], [-14.08, 3.86, 33.99], [-11.54, 5.48, 33.85], [-10.62, 4.0, 33.54], [-13.23, 5.26, 33.44], [-15.77, 1.06, 33.48], [-15.73, 3.88, 33.49], [-13.4, 2.58, 33.1], [-10.71, 1.18, 32.89], [-10.87, 2.84, 32.21], [-14.16, 1.08, 32.91], [-9.11, 1.09, 32.25], [-8.17, 3.82, 31.77], [-9.26, 2.6, 31.47], [-8.57, 5.39, 31.11], [-11.86, 3.25, 30.93], [-14.15, 1.26, 31.12], [-14.67, 3.92, 30.86], [-13.39, 2.86, 31.32], [-15.09, 0.03, 30.51]], "largest_force_eV_per_A": 0.038}, "notes_on_the_results": {"warnings": ["Alone, the slab of Si₃N₄ has states deep in its gap, as a face that isn't fully reconstructed does. Its bare levels, the dipole and the work may therefore be far from a real surface's, and so may the line-up where the crystals hardly bond.", "The joined cell has rearranged, moving an atom of S in WS₂ by 1.9 Å, and another search could end elsewhere.", "Alone, the slab of WS₂ has rearranged, moving an atom of S by 1.8 Å, much as in the joined cell. Its bare levels are that slab's, and the work is measured against it."]}, "run_times": ["structure search with the learned potential PET-MAD and D3 (288 atoms): 1,029 s on 16 vCPUs (AMD EPYC).", "r²SCAN+rVV10 potentials and edges of a bulk crystal in our DFT code, 2 runs (6 to 28 atoms): 7 to 8 s each on 16 vCPUs (AMD EPYC).", "HSE06 band edges of a bulk crystal in our DFT code, 2 runs (6 to 28 atoms): 10 to 12 s each on 16 vCPUs (AMD EPYC).", "r²SCAN+rVV10 relaxation of a slab in our DFT code, 5 runs (120 to 288 atoms): 108 to 1,374 s each on 16 vCPUs (AMD EPYC, Intel Xeon).", "r²SCAN+rVV10 single point of a slab in our DFT code, 5 runs (120 to 288 atoms): 65 to 767 s each on 16 vCPUs (AMD EPYC, Intel Xeon)."]}